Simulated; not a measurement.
{"property": "ideal tensile strength", "host": "LiNbO3", "host_structure": "LiNbO3-type", "load": "tension along [1 0 -1 -1]", "series": ["Ideal strengths of LiNbO3-type LiNbO3", "The ideal strength of LiNbO3-type crystals in tension along [1 0 -1 -1]"], "definition": "The crystal is stretched along [1 0 -1 -1], which is z, with its atoms and the other five stresses relaxed. The x axis is along [-1 2 -1 0]. The ideal strength is the first peak of the true stress against the engineering strain, along a path that keeps the cell's periodicity and the symmetry that the load leaves. It is an upper bound for a crystal with no defects, and real ones usually fail far below it.", "method": "r²SCAN, PBEsol and RPBE each relaxed the crystal and followed its own path, in VASP 6.6.1 (a patched build), in a cell of 10 atoms with 200 k-points and Gaussian smearing of 0.07 eV. All values are from plane waves to 600 eV and the PAW datasets Li_sv_GW, Nb_sv_GW and O_GW_new. Stresses were corrected for the basis's Pulay stress. An optimiser of ours relaxed whatever the load's symmetry leaves free, until what was left should change the stress by about 1% or 0.02 GPa, though a point, even the peak, can be some 6% high where the crystal is about to give way. The highest point was then nudged, within that symmetry, and relaxed again more tightly. A fall of under 2% or 0.03 GPa isn't counted as a peak. The peak is the highest calculated point, so its strain can be off by half a step, and its stress can be about 2% low. HSE06 is a single point at r²SCAN's peak, on 27 k-points. Its stress is the slope of its energy along that path, with r²SCAN's change to the finer mesh added, so it only estimates its own peak. The runs had no spin. r²SCAN's path was tested near its highest stress, and further back if it was unstable there. The test took the phonons by finite displacements (Phonopy), at the 2 wavevectors of a supercell of 20 atoms with 32 k-points, and long waves in every direction from the elastic constants under that stress. It misses instabilities at other wavevectors, and any that has healed by that strain. Wavevectors are in the conventional cell's reciprocal vectors. Gaps are those on the k-mesh. There is no spin–orbit coupling, zero-point motion or temperature.", "known_errors": "On the cases calculated so far, the main method missed its check against published measurements, most of them taken from abstracts or at second hand: the limit in tension should be at least the strength of the best whiskers, nanowires and sheets, and was 2.4 times that at the median of 31 axes. But it was over 10% below in 5, mostly fcc metals along [1 1 0], whose measurements are themselves doubtful. Over all, the order was right in 84% of the pairs whose measurements differ by over 30%. In a sample of cases, a finer k-mesh with less smearing moved most peaks by under 1%, but several metals' by up to 7%. Where a curve pauses, the mesh can also decide whether that pause counts as the first peak, and so change the value severalfold. Single points in a second code, our DFT code, on the same structures gave most peak stresses within 2%, and all over 1 GPa within 6%. Where PBEsol's peak was estimated in the same way as HSE06's, as a test, it missed that functional's own by 1% at the median, but by over 10% in a few cases.", "peak_stress_GPa": {"r2SCAN": 7.79, "PBEsol": 7.59, "RPBE": 3.0, "HSE06": 6.61}, "agreement": "The methods span 4.79 GPa, or 77% of their mean size.", "strain_at_the_peak_percent": {"r2SCAN": 8.8, "PBEsol": 8.8, "RPBE": 6.2}, "how_the_path_ends": {"r2SCAN, PBEsol and RPBE": "The stress passes through a smooth peak."}, "earlier_instability": "In r²SCAN no tested phonon or long wave is clearly unstable at a strain of 8.8%, where the stress is 100% of its highest.", "peak_stress_over_modulus_under_this_load_r2SCAN": 0.049, "unstrained_crystal": {"space_group": "R3c (161)", "conventional_cell_to_which_the_indices_refer": {"r2SCAN": {"a_ang": 5.136, "c_ang": 13.883, "gamma": 120.0}, "PBEsol": {"a_ang": 5.135, "c_ang": 13.827, "gamma": 120.0}, "RPBE": {"a_ang": 5.25, "c_ang": 14.182, "gamma": 120.0}}, "modulus_under_this_load_from_the_elastic_constants_r2SCAN_GPa": 160, "the_same_from_a_parabola_through_the_path's_first_three_points_r2SCAN_GPa": 160, "structure_r2SCAN": {"cell_ang": [[0.0, 4.994, -2.296], [2.568, 1.248, -4.696], [-2.568, 1.248, -4.696]], "atoms_ang": ["Li 0.000 2.113 -3.297", "Li 0.000 5.858 -9.142", "Nb 0.000 -0.001 0.001", "Nb 0.000 3.744 -5.843", "O -0.918 1.887 -5.326", "O -0.653 4.179 -3.858", "O 1.571 2.840 -4.715", "O 0.653 2.930 -7.406", "O 0.997 5.337 -5.863", "O -1.651 4.384 -6.474"]}}, "path_r2SCAN": {"columns": ["strain_percent", "stress_GPa", "energy_meV_per_atom", "volume_change_percent", "strain_along_x_percent", "strain_along_y_percent", "the_Nb–O_bond_that_stretches_most_ang", "gap_eV"], "rows": ["0.0 | -0.01 | 0.0 | 0.0 | 0.0 | 0.0 | 2.135 | 4.0", "1.0 | 1.5 | 0.5 | 0.4 | -0.3 | -0.3 | 2.174 | 3.98", "2.5 | 3.46 | 2.9 | 1.1 | -0.7 | -0.6 | 2.235 | 3.9", "5.0 | 6.03 | 10.6 | 2.5 | -1.3 | -1.2 | 2.336 | 3.8", "7.5 | 7.46 | 21.5 | 4.0 | -1.7 | -1.6 | 2.44 | 3.71", "8.8 | 7.79 | 27.6 | 4.9 | -1.8 | -1.8 | 2.493 | 3.68", "10.0 | 7.71 | 33.8 | 5.9 | -1.8 | -2.0 | 2.545 | 3.64", "11.2 | 7.63 | 39.9 | 6.9 | -1.8 | -2.1 | 2.598 | 3.6", "12.5 | 7.1 | 45.7 | 8.1 | -1.7 | -2.2 | 2.65 | 3.56"]}, "tests_of_stability_r2SCAN": {"columns": ["strain_percent", "lowest_phonon", "stiffness_of_the_softest_long_wave_GPa"], "rows": ["8.8 | 2.91 THz at q = (0.5, 0, -1) | 7.5"]}, "path_PBEsol_strain_percent_and_stress_GPa": "0.0 -0.01; 1.0 1.49; 2.5 3.45; 5.0 5.97; 7.5 7.42; 8.8 7.59; 10.0 7.46; 12.5 6.75", "path_RPBE_strain_percent_and_stress_GPa": "0.0 -0.01; 1.0 0.75; 2.5 1.72; 5.0 2.81; 6.2 3.0; 7.5 2.89", "at_the_highest_stress_r2SCAN": {"space_group": "Cc (9)", "stresses_xx_yy_zz_yz_xz_xy_GPa_tension_positive": [0.01, 0.01, 7.79, 0.02, 0.0, 0.0], "bonds_in_the_cell_with_their_lengths_unstrained_and_here_ang": ["2 Nb–O: 2.13 to 2.49", "2 Li–O: 2.05 to 2.31", "2 Nb–O: 1.88 to 1.92", "2 Nb–O: 1.88 to 1.91", "2 Li–O: 2.05 to 2.07", "2 Li–O: 2.24 to 2.26", "2 Li–O: 2.24 to 2.22", "2 more sets", "2 Li–O: 2.05 to 2.01", "2 Nb–O: 1.88 to 1.81", "2 Nb–O: 2.13 to 2.05"], "structure": {"cell_ang": [[0.0, 4.905, -2.312], [2.523, 1.226, -5.061], [-2.523, 1.226, -5.061]], "atoms_ang": ["Li -0.002 2.073 -3.590", "Li 0.002 5.752 -9.806", "Nb -0.060 -0.094 -0.066", "Nb 0.060 3.585 -6.283", "O -0.907 1.892 -5.651", "O -0.646 4.148 -3.960", "O 1.526 2.804 -5.023", "O 0.646 2.922 -7.865", "O 0.997 5.257 -6.179", "O -1.616 4.344 -6.807"]}}, "gaps_there_on_HSE06's_mesh_eV": {"HSE06": 4.71, "r2SCAN": 3.68}, "run_times": ["r²SCAN relaxation of the crystal, in VASP (10 atoms): 653 s on 32 vCPUs (AMD EPYC).", "r²SCAN relaxations along the path, in VASP, 3 runs (10 atoms): 782 to 1,336 s each on 32 vCPUs (AMD EPYC, Intel Xeon).", "HSE06 single point at the peak, in VASP (10 atoms): 534 s on 32 vCPUs (AMD EPYC).", "r²SCAN single point at the peak, in VASP (10 atoms): 31 s on 32 vCPUs (AMD EPYC).", "r²SCAN phonons and stiffness of the unstrained crystal, in VASP (20 atoms): 1,820 s on 32 vCPUs (AMD EPYC).", "r²SCAN phonons and stiffness of the strained crystal, in VASP (20 atoms): 3,503 s on 32 vCPUs (AMD EPYC).", "PBEsol relaxation of the crystal, in VASP (10 atoms): 86 s on 32 vCPUs (AMD EPYC).", "PBEsol relaxations along the path, in VASP (10 atoms): 1,111 s on 32 vCPUs (AMD EPYC).", "RPBE relaxation of the crystal, in VASP (10 atoms): 157 s on 32 vCPUs (Intel Xeon).", "RPBE relaxations along the path, in VASP (10 atoms): 994 s on 32 vCPUs (AMD EPYC)."]}